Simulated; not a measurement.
{"formula": "Rb2ZnPt2O6", "space_group": "C2/m", "property": "effective masses", "method": {"name": "r²SCAN without spin–orbit coupling or phonons, as the bare bands' conductivity masses, averaged over each edge's carriers at 300 K", "program": "The DFT code and BoltzTraP2 26.3.1"}, "notes": ["A carrier's mass is the harmonic mean over directions.", "The distance to the next band is the least at one k-point, among the states within 0.1 eV of the edge.", "Spin–orbit coupling on its heavy atoms can change the masses markedly.", "Coordinates of k are in the reciprocal axes of the conventional cell.", "The remaining notes are on the crystal's structure and ground state.", "The gap of an oxide of Zn, Cd, In or tetravalent Sn in r²SCAN is often half the real one.", "With spin–orbit coupling a gap in r²SCAN is usually too narrow, so it needn't be nearer the real one than the gap without."], "caution": "Some of these results are doubtful; see the notes after them.", "structure": {"cell": {"a": 5.441, "b": 9.469, "c": 6.525, "beta": 105.44}, "sites": [["Rb", "4g", 0, 0.1651, 0], ["Zn", "2c", 0, 0, 0.5], ["Pt", "4h", 0, 0.3338, 0.5], ["O", "4i", 0.2951, 0, 0.341], ["O", "8j", 0.2216, 0.1719, 0.6569]], "relaxed_in": "r²SCAN", "starting_structure": "a guess, made by putting other elements into another crystal's structure, and relaxing or resizing it with learned potentials"}, "values": {"electron_mass_mₑ": 1.7, "electron_masses_by_direction_mₑ": {"at 16° from [10−1]": 1.1, "along b": 1.5, "at 5° from [101]": 6.3}, "electron_density_of_states_mass_mₑ": 3.4, "effective_density_of_conduction_states_at_300_K_per_cm3": 1.6e+20, "conduction_bottom_at": "near k = (0.66, 0, −0.37)", "distance_to_the_next_conduction_band_eV": 0.4, "hole_mass_mₑ": 6.1, "hole_masses_by_direction_mₑ": {"along a": 3.7, "along b": 5.8, "normal to the ab plane": 20}, "hole_density_of_states_mass_mₑ": 14, "effective_density_of_valence_states_at_300_K_per_cm3": 1.3e+21, "valence_top_at": "zone-boundary point k = (0, 1, 0)", "distance_to_the_next_valence_band_eV": 0.0}, "ground_state": {"method": "r²SCAN", "program": "dft", "energy_above_hull_meV_per_atom": 0, "magnetic_order": "none"}, "notes_on_the_results": {"on_the_method": {"known_error": "We have no test on bands as narrow as its holes', whose masses depend strongly on the functional, and whose real carriers often hop as small polarons."}}, "run_times": {"this_property": ["r²SCAN single point with band energies, 5 runs (11 atoms, 80 k-points): from 7 s (bands at 264 k-points) to 29 s (bands at 284 k-points) on 16 vCPUs, summing to 96 s.", "r²SCAN single point with band energies (11 atoms, 80 k-points, bands at 1 k-point): 9 s on 4 vCPUs (Intel Xeon).", "BoltzTraP2, band interpolation and Boltzmann transport (11 atoms, 7 bands, 622 irreducible k-points): 12 s on 4 vCPUs (AMD EPYC).", "Together these used 27 vCPU-minutes."]}}